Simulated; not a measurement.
{"material": "P-3m1 Sc₂C(0001) on Pbcn MgNb₂O₆(100)", "family": "metals on semiconductors and insulators", "design": {"substrate": "MgNb2O6", "film": "Sc2C", "fit": 1}, "method": "One abrupt interface between two stoichiometric slabs in vacuum, at 0 K, with the film strained to the substrate. Indices are on the axes of each space group's standard setting. Each crystal was relaxed beforehand in r²SCAN+rVV10 in VASP. The learned potential PET-MAD ranked its faces and endings, and with D3 chose the arrangement, and but for magnetic metals and some other magnets set the film's thinning and inner displacements and each slab's far face, which DFT holds as they are. r²SCAN+rVV10 in our DFT code (PAW, 480 eV, dipole correction) relaxed up to 6 Å on each side of the interface, and the same atoms of each slab alone, for up to three pairs of endings. The values are those of the pair with the highest work of separation less the cost of its two cuts, which is the potential's less what the bare slabs gain in DFT. Band edges are those of the unstrained bulk crystals in HSE06, plus any spin–orbit shift from r²SCAN in VASP, lined up by the atoms' potentials in each slab's middle, and followed to the interface along any field there.", "check_against_measurements": {"summary": "The barriers were compared with published measurements on 249 pairs, whatever face was measured and with a pair's two barriers related by its measured gap, and were 0.45 eV off for electrons and 0.53 for holes (root mean square), with the largest misses on wide gaps. Their differences between two substrates under one metal beat predicting none, though for electrons only narrowly without the gaps of over 5 eV, but those between two metals on one substrate didn't: they were 0.44 eV off against 0.38, though 70% of those measured at 0.2 eV or more had the right sign. The works were compared with those of 62 pairs, mostly from liquid drops on ceramics or glass and then raised by 28% (the median by which the solid metals' calculated surface energies exceed their liquids' measured surface tensions), and were 0.76 J/m² too high on average, most of all on nitrides, SiC and diamond, and their differences were worse than predicting none (1.04 against 0.54 J/m²). The dipole is unchecked. Where two metals' barriers were calculated to differ by 0.65 eV or more, the measured difference was typically a third of that, so a ranking of metals is the calculation's, and may not hold in real contacts. The 25 electron barriers that were calculated at 0.6 eV or less, with 1.5 eV or more for holes, were 0.5 eV too low on average. About a fifth of the library was added after this comparison: most of its magnets, ordered alloys and semimetals, every crystal of over 24 atoms, and those with Pr, Nd or a noble gas. Eleven electron barriers with those metals, seven of them Cr's, were then 0.77 eV off, or 0.43 without Cr on BN, which was 2.2 eV too low. Three more were stopped unfinished.", "properties": {"electron barrier": {"bar": "missed, with an error in a change of substrate of 0.63 eV, against a bar of 0.40 and 1.31 for predicting no change", "least_change_taken_as_resolved": "0.65 eV"}, "hole barrier": {"bar": "missed, with an error in a change of substrate of 0.80 eV, against a bar of 0.40 and 1.71 for predicting no change", "least_change_taken_as_resolved": "0.8 eV"}}, "failed": {"a barrier's change between two metals on one substrate": "an error of 0.44 eV, against a bar of 0.40 and 0.38 for predicting no change", "work of separation": "an error in a change of 1.04 J/m², against a bar of 0.45 and 0.54 for predicting no change"}}, "known_limit": "Against measurements of liquid metals on crystals with a gap, this method's works of separation did worse than predicting no change. They are those of ideal, clean faces, and can be many times the measured ones, above all on diamond, SiC and nitrides.", "warnings": ["Only those faces of MgNb₂O₆ that have small cells were tried, so it may have one of lower energy.", "Nothing tests how far the two crystals would react in time, or whether this interface could be grown. Other faces, endings or oxygen contents can give very different values."], "caution": "Some of these results are doubtful; see the notes after them.", "substrate": {"formula": "MgNb2O6", "space_group": "Pbcn", "lattice_lengths_A": [14.157, 5.684, 5.014], "face": "(100)", "cells_in_the_ending": 1, "outer_planes_before_relaxing": "Mg, O₄ at 1.2 Å, Nb₂ at 2.3 Å (the cut goes through a plane of Mg₂, and leaves it partly filled, with Mg)", "on_the_relaxed_bare_face": "each element's outermost atom lies at a depth of 0.0 Å for Mg, 0.4 Å for O and 1.5 Å for Nb", "hse06_gap_eV": 5.18, "r2scan_rvv10_gap_without_spin_orbit_coupling_eV": 4.09, "spin_orbit_coupling_included": true, "bare_ionisation_energy_eV": 6.73, "bare_electron_affinity_eV": 1.55}, "film": {"formula": "Sc2C", "space_group": "P-3m1", "lattice_lengths_A": [3.322, 3.322, 5.645], "face": "(0001)", "cells_in_the_ending": 1, "outer_planes_before_relaxing": "Sc, C at 1.2 Å, Sc at 2.5 Å", "on_the_relaxed_bare_face": "each element's outermost atom lies at a depth of 0.0 Å for Sc and 1.1 Å for C", "note": "The lattice lengths are the unstrained crystal's, and the bare levels the strained film's.", "bare_work_function_eV": 4.24}, "fit": "6 cells of Sc₂C(0001) on 2 of MgNb₂O₆(100), with [1-100] along [010], in 57.0 Å² and 162 atoms; the film is strained by +0.6% and −1.2% in the plane and +0.3% along its normal", "values": {"electron_barrier_eV": 0.81, "hole_barrier_eV": 4.38, "work_of_separation_J_per_m2": 3.93, "shortest_distance_across_A": 1.95, "interface_dipole_eV": 1.88}, "standard_errors": {}, "definitions": {"electron_barrier_eV": "The substrate's conduction edge less the Fermi level.", "hole_barrier_eV": "The Fermi level less the substrate's valence edge.", "work_of_separation_J_per_m2": "The energy to part the interface into two relaxed slabs, with the film still strained.", "shortest_distance_across_A": "The shortest distance between an atom of the substrate and one of the film.", "interface_dipole_eV": "How far joining raises the film's levels against the substrate's, from where a common vacuum level puts them."}, "search": ["the learned potential PET-MAD, with D3's dispersion, relaxed 32 placings, and has a work of separation of 4.13 J/m² for this one", "MgNb₂O₆ ends, before relaxing and in one cell of its face, in Mg, O₄ at 1.2 Å, Nb₂ at 2.3 Å (the cut goes through a plane of Mg₂, and leaves it partly filled, with Mg)", "Sc₂C ends, before relaxing and in one cell of its face, in Sc, C at 1.2 Å, Sc at 2.5 Å"], "other_endings": [], "bonding": "shortest distance across 1.95 Å (Sc–O, the film's atom first); contacts within 1.17 times their covalent radii and 0.7 Å of both atoms' shortest: Sc–O 24.6 per nm² at 1.95–2.33 Å", "structure": {"cell_A": [[0.0, 5.684, 0.0], [-10.029, 0.0, 0.0], [0.0, 0.0, 48.0]], "symbols": "Mg O O O O Nb Nb O O O O Nb Nb O O O O Mg Mg O O O O Nb Nb O O O O Nb Nb O O O O Mg Mg O O O O Nb Nb O O O O Nb Nb O O O O Mg Mg O O O O Nb Nb O O O O Nb Nb O O O O Mg Mg O O O O Nb Nb O O O O Nb Nb O O O O Mg Mg O O O O Nb Nb O O O O Nb Nb O O O O Mg Sc C Sc Sc C Sc Sc C Sc Sc C Sc Sc C Sc Sc C Sc Sc C Sc Sc C Sc Sc C Sc Sc C Sc Sc C Sc Sc C Sc Sc C Sc Sc C Sc Sc C Sc Sc C Sc Sc C Sc Sc C Sc", "substrate_atoms": 108, "positions_from_the_learned_potential_A": [[-1.02, 4.14, 6.66], [-1.82, 2.43, 7.0], [-4.35, 3.43, 7.18], [-4.96, 0.31, 7.22], [-2.35, 5.32, 7.28], [-1.31, 1.19, 8.17], [-3.79, 4.66, 8.34], [-2.96, 0.81, 9.4], [-0.44, 4.96, 9.48], [-0.4, 2.15, 9.62], [-2.89, 3.56, 9.66], [-3.78, 1.8, 10.85], [-1.26, 3.89, 10.86], [-2.15, 2.24, 11.77], [-4.65, 3.44, 11.77], [-4.57, 0.64, 11.99], [-2.07, 5.04, 11.99], [-1.25, 0.94, 13.11], [-3.76, 4.75, 13.11], [-0.44, 5.04, 14.23], [-2.95, 0.64, 14.23], [-2.87, 3.44, 14.45], [-0.36, 2.24, 14.45], [-1.24, 3.89, 15.37], [-3.75, 1.79, 15.37], [-4.61, 3.54, 16.57], [-2.1, 2.14, 16.57], [-2.1, 4.98, 16.73], [-4.61, 0.7, 16.73], [-3.75, 4.64, 17.93], [-1.24, 1.05, 17.93], [-0.36, 5.08, 18.84], [-2.87, 0.6, 18.84], [-2.95, 3.49, 19.07], [-0.44, 2.2, 19.07], [-3.76, 1.9, 20.19], [-1.25, 3.78, 20.19], [-2.07, 2.2, 21.31], [-4.57, 3.49, 21.31], [-4.65, 0.6, 21.53], [-2.15, 5.08, 21.53], [-1.32, 1.04, 22.49], [-3.84, 4.73, 22.34], [-2.84, 0.74, 23.76], [-0.23, 4.96, 23.77], [-0.28, 2.08, 23.87], [-2.89, 3.78, 23.83], [-3.67, 2.23, 25.01], [-1.24, 3.44, 24.97], [-1.99, 2.05, 26.36], [-4.39, 3.73, 26.36], [-4.44, 0.85, 26.14], [-1.8, 4.81, 26.28], [-3.56, 5.16, 25.2], [-6.03, 4.14, 6.66], [-6.83, 2.43, 7.0], [-9.36, 3.43, 7.18], [-9.98, 0.31, 7.22], [-7.37, 5.32, 7.28], [-6.32, 1.19, 8.17], [-8.81, 4.66, 8.34], [-7.97, 0.81, 9.4], [-5.46, 4.96, 9.48], [-5.41, 2.15, 9.62], [-7.9, 3.56, 9.66], [-8.8, 1.8, 10.85], [-6.28, 3.89, 10.86], [-7.16, 2.24, 11.77], [-9.67, 3.44, 11.77], [-9.59, 0.64, 11.99], [-7.08, 5.04, 11.99], [-6.27, 0.94, 13.11], [-8.78, 4.75, 13.11], [-5.46, 5.04, 14.23], [-7.96, 0.64, 14.23], [-7.88, 3.44, 14.45], [-5.37, 2.24, 14.45], [-6.26, 3.89, 15.37], [-8.77, 1.79, 15.37], [-9.63, 3.54, 16.57], [-7.12, 2.14, 16.57], [-7.12, 4.98, 16.73], [-9.63, 0.7, 16.73], [-8.77, 4.64, 17.93], [-6.26, 1.05, 17.93], [-5.37, 5.08, 18.84], [-7.88, 0.6, 18.84], [-7.96, 3.49, 19.07], [-5.46, 2.2, 19.07], [-8.78, 1.9, 20.19], [-6.27, 3.78, 20.19], [-7.08, 2.2, 21.31], [-9.59, 3.49, 21.31], [-9.67, 0.6, 21.53], [-7.16, 5.08, 21.53], [-6.31, 1.04, 22.45], [-8.86, 4.71, 22.34], [-7.85, 0.69, 23.82], [-5.24, 5.01, 23.78], [-5.36, 2.14, 23.75], [-7.87, 3.75, 23.84], [-8.34, 2.14, 25.03], [-6.13, 3.6, 25.02], [-6.83, 2.12, 26.37], [-9.48, 3.49, 26.02], [-9.22, 0.88, 26.44], [-7.08, 4.75, 26.45], [-8.74, 5.09, 25.21], [-9.27, 3.04, 41.34], [-7.6, 3.98, 40.17], [-7.6, 2.08, 38.9], [-9.29, 3.0, 35.87], [-7.61, 3.94, 34.64], [-7.61, 2.05, 33.4], [-9.3, 1.52, 30.34], [-7.61, 2.51, 29.26], [-7.57, 0.6, 27.82], [-2.59, 3.04, 41.34], [-0.92, 3.98, 40.17], [-0.91, 2.08, 38.9], [-2.6, 3.0, 35.87], [-0.93, 3.94, 34.64], [-0.93, 2.05, 33.4], [-2.54, 1.58, 30.34], [-0.9, 2.51, 29.11], [-0.93, 0.64, 27.67], [-0.92, 0.19, 41.34], [-9.27, 1.14, 40.17], [-9.27, 4.93, 38.9], [-0.93, 0.16, 35.87], [-9.29, 1.1, 34.64], [-9.29, 4.89, 33.4], [-0.92, 4.42, 30.3], [-9.27, 5.32, 29.14], [-9.2, 3.43, 28.03], [-5.93, 3.04, 41.34], [-4.26, 3.98, 40.17], [-4.26, 2.08, 38.9], [-5.94, 3.0, 35.87], [-4.27, 3.94, 34.64], [-4.27, 2.05, 33.4], [-5.95, 1.58, 30.42], [-4.26, 2.51, 29.22], [-4.29, 0.61, 28.07], [-4.26, 0.19, 41.34], [-2.59, 1.14, 40.17], [-2.59, 4.93, 38.9], [-4.27, 0.16, 35.87], [-2.6, 1.1, 34.64], [-2.6, 4.89, 33.4], [-4.24, 4.39, 30.4], [-2.59, 5.36, 29.16], [-2.62, 3.48, 27.84], [-7.6, 0.19, 41.34], [-5.93, 1.14, 40.17], [-5.93, 4.93, 38.9], [-7.61, 0.16, 35.87], [-5.94, 1.1, 34.64], [-5.94, 4.89, 33.4], [-7.62, 4.43, 30.41], [-5.93, 5.35, 29.25], [-5.97, 3.48, 27.94]], "relaxed_positions_A": [[-1.02, 4.14, 6.66], [-1.82, 2.43, 7.0], [-4.35, 3.43, 7.18], [-4.96, 0.31, 7.22], [-2.35, 5.32, 7.28], [-1.31, 1.19, 8.17], [-3.79, 4.66, 8.34], [-2.96, 0.81, 9.4], [-0.44, 4.96, 9.48], [-0.4, 2.15, 9.62], [-2.89, 3.56, 9.66], [-3.78, 1.8, 10.85], [-1.26, 3.89, 10.86], [-2.15, 2.24, 11.77], [-4.65, 3.44, 11.77], [-4.57, 0.64, 11.99], [-2.07, 5.04, 11.99], [-1.25, 0.94, 13.11], [-3.76, 4.75, 13.11], [-0.44, 5.04, 14.23], [-2.95, 0.64, 14.23], [-2.87, 3.44, 14.45], [-0.36, 2.24, 14.45], [-1.24, 3.89, 15.37], [-3.75, 1.79, 15.37], [-4.61, 3.54, 16.57], [-2.1, 2.14, 16.57], [-2.1, 4.98, 16.73], [-4.61, 0.7, 16.73], [-3.75, 4.64, 17.93], [-1.24, 1.05, 17.93], [-0.36, 5.08, 18.84], [-2.87, 0.6, 18.84], [-2.95, 3.49, 19.07], [-0.44, 2.2, 19.07], [-3.76, 1.9, 20.19], [-1.25, 3.78, 20.19], [-2.07, 2.2, 21.31], [-4.57, 3.49, 21.31], [-4.65, 0.6, 21.53], [-2.15, 5.08, 21.53], [-1.29, 1.05, 22.52], [-3.84, 4.74, 22.34], [-2.81, 0.76, 23.76], [-0.26, 5.0, 23.76], [-0.3, 2.13, 23.85], [-2.92, 3.82, 23.86], [-3.64, 2.26, 25.03], [-1.25, 3.5, 24.98], [-1.96, 2.08, 26.39], [-4.39, 3.73, 26.37], [-4.42, 0.88, 26.16], [-1.82, 4.84, 26.3], [-3.59, 5.18, 25.21], [-6.03, 4.14, 6.66], [-6.83, 2.43, 7.0], [-9.36, 3.43, 7.18], [-9.98, 0.31, 7.22], [-7.37, 5.32, 7.28], [-6.32, 1.19, 8.17], [-8.81, 4.66, 8.34], [-7.97, 0.81, 9.4], [-5.46, 4.96, 9.48], [-5.41, 2.15, 9.62], [-7.9, 3.56, 9.66], [-8.8, 1.8, 10.85], [-6.28, 3.89, 10.86], [-7.16, 2.24, 11.77], [-9.67, 3.44, 11.77], [-9.59, 0.64, 11.99], [-7.08, 5.04, 11.99], [-6.27, 0.94, 13.11], [-8.78, 4.75, 13.11], [-5.46, 5.04, 14.23], [-7.96, 0.64, 14.23], [-7.88, 3.44, 14.45], [-5.37, 2.24, 14.45], [-6.26, 3.89, 15.37], [-8.77, 1.79, 15.37], [-9.63, 3.54, 16.57], [-7.12, 2.14, 16.57], [-7.12, 4.98, 16.73], [-9.63, 0.7, 16.73], [-8.77, 4.64, 17.93], [-6.26, 1.05, 17.93], [-5.37, 5.08, 18.84], [-7.88, 0.6, 18.84], [-7.96, 3.49, 19.07], [-5.46, 2.2, 19.07], [-8.78, 1.9, 20.19], [-6.27, 3.78, 20.19], [-7.08, 2.2, 21.31], [-9.59, 3.49, 21.31], [-9.67, 0.6, 21.53], [-7.16, 5.08, 21.53], [-6.31, 1.07, 22.52], [-8.84, 4.71, 22.35], [-7.86, 0.68, 23.79], [-5.26, 5.02, 23.77], [-5.25, 2.11, 23.73], [-7.9, 3.76, 23.83], [-8.34, 2.16, 25.04], [-6.14, 3.56, 25.02], [-6.82, 2.11, 26.37], [-9.48, 3.49, 26.01], [-9.21, 0.87, 26.46], [-7.07, 4.74, 26.46], [-8.72, 5.1, 25.22], [-9.24, 3.47, 41.37], [-7.57, 4.42, 40.2], [-7.57, 2.52, 38.93], [-9.26, 3.43, 35.9], [-7.59, 4.38, 34.67], [-7.59, 2.48, 33.43], [-9.28, 1.53, 30.35], [-7.59, 2.52, 29.24], [-7.56, 0.61, 27.81], [-2.56, 3.47, 41.37], [-0.89, 4.42, 40.2], [-0.88, 2.52, 38.93], [-2.57, 3.43, 35.9], [-0.9, 4.38, 34.67], [-0.9, 2.48, 33.43], [-2.52, 1.58, 30.37], [-0.88, 2.53, 29.13], [-0.92, 0.66, 27.66], [-0.89, 0.63, 41.37], [-9.24, 1.58, 40.2], [-9.24, 5.36, 38.93], [-0.9, 0.59, 35.9], [-9.26, 1.54, 34.67], [-9.26, 5.33, 33.43], [-0.91, 4.43, 30.32], [-9.25, 5.33, 29.16], [-9.2, 3.44, 28.03], [-5.9, 3.47, 41.37], [-4.23, 4.42, 40.2], [-4.23, 2.52, 38.93], [-5.91, 3.43, 35.9], [-4.24, 4.38, 34.67], [-4.24, 2.48, 33.43], [-5.94, 1.58, 30.43], [-4.25, 2.52, 29.22], [-4.27, 0.62, 28.09], [-4.23, 0.63, 41.37], [-2.56, 1.58, 40.2], [-2.56, 5.36, 38.93], [-4.24, 0.59, 35.9], [-2.57, 1.54, 34.67], [-2.57, 5.33, 33.43], [-4.23, 4.4, 30.43], [-2.58, 5.37, 29.18], [-2.62, 3.48, 27.86], [-7.57, 0.63, 41.37], [-5.9, 1.58, 40.2], [-5.9, 5.36, 38.93], [-7.59, 0.59, 35.9], [-5.91, 1.54, 34.67], [-5.91, 5.33, 33.43], [-7.59, 4.43, 30.41], [-5.91, 5.35, 29.24], [-5.94, 3.49, 27.92]], "largest_force_eV_per_A": 0.064}, "notes_on_the_results": {"warnings": ["MgNb₂O₆'s bare levels, and so the dipole, are those of its partly filled plane, and may be far from a real surface's. So may the line-up, where the crystals hardly bond.", "The joined cell has rearranged, moving an atom of Mg in MgNb₂O₆ by 2.1 Å and an atom of Sc in Sc₂C by 1.9 Å, and another search could end elsewhere.", "Alone, the slab of Sc₂C has rearranged, moving an atom of Sc by 1.9 Å, much as in the joined cell. Its bare levels are that slab's, and the work is measured against it."]}, "run_times": ["structure search with the learned potential PET-MAD and D3 (162 atoms): 392 s on 16 vCPUs (AMD EPYC).", "r²SCAN+rVV10 potentials and edges of a bulk crystal in our DFT code (36 atoms): 7 s on 16 vCPUs (AMD EPYC).", "HSE06 band edges of a bulk crystal in our DFT code (36 atoms): 15 s on 60 vCPUs (AMD EPYC).", "r²SCAN+rVV10 relaxation of a slab in our DFT code (162 atoms): 3,663 s on 16 vCPUs (Intel Xeon).", "r²SCAN+rVV10 relaxation of a slab in our DFT code, 2 runs (108 to 162 atoms): 65 to 518 s each on 16 vCPUs (AMD EPYC, Intel Xeon).", "r²SCAN+rVV10 single point of a slab in our DFT code, 2 runs (108 to 162 atoms): 108 to 692 s each on 16 vCPUs (AMD EPYC, Intel Xeon).", "r²SCAN+rVV10 relaxation of a slab in our DFT code (54 atoms): 274 s on 16 vCPUs (Intel Xeon).", "r²SCAN+rVV10 single point of a slab in our DFT code (54 atoms): 196 s on 16 vCPUs (Intel Xeon)."]}